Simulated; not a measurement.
{"capacitor": "A film of polar (Pca2₁) Hf₀.₅Zr₀.₅O₂ (111), 6 cation planes thick, at the polar bulk's lattice, between Ru(0001) electrodes, polarised upwards, with one O vacancy just above cation plane 4 (by its place in the cubic fluorite), on a site that is fourfold in the bulk", "model": "It's a periodic stack at 0 K, which starts as one domain with abrupt, coherent interfaces, though the search may move their outermost anions. One slab of the electrode joins the film's top to the next image's bottom, which shorts the capacitor. The cell's area is 45.3 Å², each plane has 4 of the film's cations, and the electrodes are strained onto it. The alloy is one ordered arrangement, with the same composition in every layer, so its gap can differ from a random alloy's. Unless a change is named, the film starts stoichiometric, with each face ending in a whole plane of O, one for each outermost cation. Its polar axis is at about 55° to its normal. Polarisation is counted from the cubic fluorite's, with every O kept between its two planes of cations.", "method": "Plane-wave PAW DFT in VASP 6.6.1 at 520 eV, with 4 irreducible k-points, Gaussian smearing of 0.15 eV and no spin. For each face the learned potential PET-MAD proposed structures, from a basin-hopping search of the registry and the outermost atoms' places, at one orientation of the electrode. Where it found several low ones, they were ranked by three DFT steps each, in a film of 4 cation planes whose middle was held as in the bulk. The whole stack's atoms and its third cell vector were then relaxed in r²SCAN+rVV10, with PET-MAD proposing the steps. Every other method is a single point on that structure. In that relaxed stack PET-MAD tried 2 anions to take. After three DFT steps its best starts had 0.12 eV, 0.02 eV and 0.00 eV (from the unrelaxed site) over the one that was relaxed in r²SCAN+rVV10, as a neutral cell. The defect repeats every 45 Å² (2.2×10¹⁴ cm⁻²), with its nearest image 7.1 Å away. A defect can trade electrons with the electrodes, and a charged one is then a sheet of charge, which can cost more than a dilute one would. The O goes to O₂ at 0 K, with no zero-point energy or correction of the molecule's binding. Where atoms took each other's sites, the defect is given where it ended. The emptied site is carried with the cation planes beside it. The bands' shifts are those of the electrostatic potential at the cations. A barrier is the distance from the Fermi level to the film's band edge, extrapolated to its outermost cations along the straight line of the electrostatic potential at its middle's atoms, whose slope is the field. In a polar (001) fluorite that line is fitted with a tail from each face, which falls to 31% a plane, so its field is the one that the middle would have without the faces' distortions. r²SCAN+rVV10's edges are those of a crystal that repeats the film's middle, on a Γ-centred mesh and without spin–orbit coupling. A layer's offset is null where it lacks a fifth or more of the bulk's anions.", "known_errors": "These energies have no measured values to be checked against. Faces of nearly the same energy can have very different barriers, and the search can miss a lower one. Between HfO₂, Hf₀.₅Zr₀.₅O₂ and ZrO₂ on one electrode, beyond the usual shift between those films, 30% of the barriers differed by over 0.25 eV (14% of their mean), and the worst by 2.5 eV, which can reverse the change on switching. So such a difference may come from the face that was found, and not from the film or electrode.", "numerical_checks": "The relaxation took 7 DFT points, and left a largest force of 0.023 eV/Å. A single point with spin ended with moments of up to 0.04 µB, on Zr, and an energy 0.014 eV a cell lower.", "the_film's_bulk": {"lattice": "stress-free", "atoms_in_its_cell": 12, "that_cell's_r²SCAN+rVV10_edges_A": [5.245, 5.035, 5.057], "angles_deg": [90.0, 90.0, 90.0], "gaps_eV": {"r²SCAN+rVV10": 4.59, "PBEsol": 4.03, "LDA": 3.97, "RPBE": 4.14, "TASK": 5.33, "HSE06": 5.75}, "the_polar_phase's_r²SCAN+rVV10_polarisation_across_the_film_uC_per_cm2": 31.9, "its_PBEsol_optical_permittivity": 5.31}, "the_electrodes": {"crystal": "hcp Ru", "face": "Ru(0001)", "r²SCAN+rVV10_bulk_a_b_c_A": [2.699, 2.699, 4.255], "principal_strains_to_fit_the_film_percent": [2.6, -0.1], "atomic_planes": 6, "atoms_in_its_first_plane": {"Ru": 7}}, "energy_to_make_it_eV": {"r²SCAN+rVV10": 6.52, "PBEsol": 5.99, "LDA": 6.47, "RPBE": 5.47, "the_methods_agree_in_sign": "yes", "PBEsol_on_a_finer_k-mesh": 5.99, "r²SCAN+rVV10_with_spin": 6.5}, "without_the_defect": {"outcome": "It stays polar, with 109% of the bulk's polarisation across its middle.", "r²SCAN+rVV10_barriers_at_the_bottom_and_top_eV": {"for_electrons": [1.82, 2.02], "for_holes": [2.77, 2.56]}, "r²SCAN+rVV10_upward_field_MV_per_cm": 1.4}, "r²SCAN+rVV10_surroundings": {"the_emptied_site": {"height_above_the_bottom_cation_plane_A": 9.74, "its_nearest_atoms_before_A": "Zr 2.14; Zr 2.16; Hf 2.21; Hf 2.22; O 2.53; O 2.53; O 2.54; O 2.63", "and_after_A": "Zr 2.12; Zr 2.16; Hf 2.22; Hf 2.29; O 2.42; O 2.44; O 2.48; O 2.58"}, "electrons_that_the_electrode's_own_atoms_gain_at_the_bottom_and_top_by_Bader": [0.03, 0.06], "cation_planes_from_the_bottom": {"height_A": [0.0, 2.96, 5.91, 8.86, 11.8, 14.72], "cations'_offset_above_their_layer's_anions_A": [0.15, 0.18, 0.18, 0.18, 0.2, 0.25], "that_offset_in_the_bulk_A": [0.17, 0.17, 0.17, 0.17, 0.17, 0.17], "states_at_the_Fermi_level_per_eV_and_cation": [0.092, 0.0061, 0.023, 0.29, 0.11, 0.13], "cations'_mean_Bader_charge_e": [2.57, 2.67, 2.67, 2.46, 2.61, 2.51], "that_offset_without_the_defect_A": [0.16, 0.19, 0.18, 0.18, 0.18, 0.23], "the_defect's_shift_of_the_bands_against_the_Fermi_level_eV": [-0.02, -0.06, -0.12, 0.1, -0.06, -0.02]}}, "r²SCAN+rVV10_structure": {"formula": "O47Hf12Zr12Ru42", "cell_A": [[-3.486, 6.227, 0.0], [-7.27, 0.0, 0.0], [1.715, 1.486, 30.8]], "only_these_atoms_are_printed": "those within 4.5 Å of the defect", "the_emptied_site_x_y_z_A": [-8.69, 5.48, 9.74], "atoms_x_y_z_A": "Hf -5.15 1.24 6.07; O -6.94 0.01 6.47; O -3.21 1.06 6.86; O -7.60 4.69 7.65; O -8.04 1.78 7.90; O -3.00 4.29 8.08; O -5.32 1.16 8.24; O -5.17 5.42 8.59; Hf -7.05 0.07 8.67; Zr -3.48 0.11 8.85; Zr -4.85 3.30 8.92; Hf -8.61 3.40 8.98; O -3.11 2.15 9.42; O -6.67 3.15 9.81; O -7.55 0.55 10.57; O -4.24 3.94 10.82; O -3.01 0.12 10.96; O -8.81 3.46 11.09; O -5.14 1.33 11.50; Hf -3.20 2.20 11.60; Zr -6.95 2.25 11.73; Zr -8.32 5.43 11.87; Hf -4.81 5.51 11.99; O -6.55 4.26 12.40; O -10.14 5.40 12.78; O -7.59 6.11 13.75"}, "run_times": ["r²SCAN+rVV10 relaxation of the film's bulk crystal in VASP (12 atoms): 830 s on 32 vCPUs (AMD EPYC).", "r²SCAN+rVV10, PBEsol, LDA, RPBE, TASK band edges of the film's bulk crystal in VASP (12 atoms): 117 s on 32 vCPUs (AMD EPYC).", "HSE06 band edges of the film's bulk crystal in VASP (12 atoms): 3,415 s on 32 vCPUs (AMD EPYC).", "r²SCAN+rVV10 Berry phases and PBEsol optical permittivity of the film's bulk crystal in VASP (12 atoms): 938 s on 32 vCPUs (AMD EPYC).", "r²SCAN+rVV10 relaxation of an electrode's bulk crystal in VASP (2 atoms): 217 s on 16 vCPUs (AMD EPYC).", "r²SCAN+rVV10 relaxation and single points of a molecule in VASP (2 atoms): 313 s on 16 vCPUs (AMD EPYC).", "search for an interface's structure with the learned potential PET-MAD, 2 runs (78 atoms): 348 to 415 s each on 32 vCPUs (AMD EPYC).", "first relaxation of a capacitor with the learned potential PET-MAD, 5 runs (90 to 114 atoms): 17 to 27 s each on 8 vCPUs (AMD EPYC, Intel Xeon).", "r²SCAN+rVV10 relaxation of a capacitor in VASP, with steps from PET-MAD, 9 runs (90 to 114 atoms): 1,007 to 6,662 s each on 32 vCPUs (AMD EPYC, Intel Xeon).", "search for a defect's site with the learned potential PET-MAD (114 atoms): 73 s on 32 vCPUs (AMD EPYC).", "r²SCAN+rVV10 single point of a capacitor in VASP, with Bader charges by critic2, 2 runs (113 to 114 atoms): 701 to 963 s each on 32 vCPUs (Intel Xeon).", "PBEsol, LDA, RPBE single points of a capacitor in VASP, 2 runs (113 to 114 atoms): 815 to 919 s each on 32 vCPUs (AMD EPYC).", "PBEsol single point of a capacitor in VASP, 2 runs (113 to 114 atoms): 885 to 1,480 s each on 32 vCPUs (AMD EPYC).", "r²SCAN+rVV10 single point of a capacitor with spin in VASP, 2 runs (113 to 114 atoms): 1,820 to 4,999 s each on 32 vCPUs (AMD EPYC, Intel Xeon).", "TASK single point of a capacitor in VASP (114 atoms): 727 s on 32 vCPUs (Intel Xeon).", "r²SCAN+rVV10 band edges and Berry phase of a crystal that repeats the film's middle in VASP (12 atoms): 73 s on 32 vCPUs (AMD EPYC)."]}